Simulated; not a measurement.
{"material": "Fm-3m Rh(100) on Fm-3m TmN(100)", "family": "metals on semiconductors and insulators", "design": {"substrate": "TmN", "film": "Rh", "fit": 1}, "method": "One abrupt interface between two stoichiometric slabs in vacuum, at 0 K, with the film strained to the substrate. Indices are on the axes of each space group's standard setting. Each crystal was relaxed beforehand in r²SCAN+rVV10 in VASP. The learned potential PET-MAD ranked its faces and endings, and with D3 chose the arrangement, and but for magnetic metals and some other magnets set the film's thinning and inner displacements and each slab's far face, which DFT holds as they are. r²SCAN+rVV10 in our DFT code (PAW, 480 eV, dipole correction) relaxed up to 6 Å on each side of the interface, and the same atoms of each slab alone, for up to three pairs of endings. The values are those of the pair with the highest work of separation less the cost of its two cuts, which is the potential's less what the bare slabs gain in DFT. Band edges are those of the unstrained bulk crystals in HSE06, plus any spin–orbit shift from r²SCAN in VASP, lined up by the atoms' potentials in each slab's middle, and followed to the interface along any field there.", "check_against_measurements": {"summary": "The barriers were compared with published measurements on 249 pairs, whatever face was measured and with a pair's two barriers related by its measured gap, and were 0.45 eV off for electrons and 0.53 for holes (root mean square), with the largest misses on wide gaps. Their differences between two substrates under one metal beat predicting none, though for electrons only narrowly without the gaps of over 5 eV, but those between two metals on one substrate didn't: they were 0.44 eV off against 0.38, though 70% of those measured at 0.2 eV or more had the right sign. The works were compared with those of 62 pairs, mostly from liquid drops on ceramics or glass and then raised by 28% (the median by which the solid metals' calculated surface energies exceed their liquids' measured surface tensions), and were 0.76 J/m² too high on average, most of all on nitrides, SiC and diamond, and their differences were worse than predicting none (1.04 against 0.54 J/m²). The dipole is unchecked. Where two metals' barriers were calculated to differ by 0.65 eV or more, the measured difference was typically a third of that, so a ranking of metals is the calculation's, and may not hold in real contacts. The 25 electron barriers that were calculated at 0.6 eV or less, with 1.5 eV or more for holes, were 0.5 eV too low on average. About a fifth of the library was added after this comparison: most of its magnets, ordered alloys and semimetals, every crystal of over 24 atoms, and those with Pr, Nd or a noble gas. Eleven electron barriers with those metals, seven of them Cr's, were then 0.77 eV off, or 0.43 without Cr on BN, which was 2.2 eV too low. Three more were stopped unfinished.", "properties": {"electron barrier": {"bar": "missed, with an error in a change of substrate of 0.63 eV, against a bar of 0.40 and 1.31 for predicting no change", "least_change_taken_as_resolved": "0.65 eV"}, "hole barrier": {"bar": "missed, with an error in a change of substrate of 0.80 eV, against a bar of 0.40 and 1.71 for predicting no change", "least_change_taken_as_resolved": "0.8 eV"}}, "failed": {"a barrier's change between two metals on one substrate": "an error of 0.44 eV, against a bar of 0.40 and 0.38 for predicting no change", "work of separation": "an error in a change of 1.04 J/m², against a bar of 0.45 and 0.54 for predicting no change"}}, "known_limit": "Against measurements of liquid metals on crystals with a gap, this method's works of separation did worse than predicting no change. They are those of ideal, clean faces, and can be many times the measured ones, above all on diamond, SiC and nitrides. Where our DFT code holds a lanthanide's 4f shell in the core, it uses pslibrary's PAW files with an added f projector. That projector was set by agreement with VASP, so a repeat in VASP isn't wholly independent.", "warnings": ["The 4f electrons of Tm are held in the core, as for a trivalent atom, by pslibrary's PAW files with an added f projector that was set by agreement with VASP.", "Nothing tests how far the two crystals would react in time, or whether this interface could be grown. Other faces, endings or oxygen contents can give very different values."], "substrate": {"formula": "TmN", "space_group": "Fm-3m", "lattice_lengths_A": [4.776, 4.776, 4.776], "face": "(100)", "cells_in_the_ending": 1, "outer_planes_before_relaxing": "TmN, TmN at 2.4 Å", "on_the_relaxed_bare_face": "each element's outermost atom lies at a depth of 0.0 Å for Tm and 0.0 Å for N", "hse06_gap_eV": 0.94, "r2scan_rvv10_gap_without_spin_orbit_coupling_eV": 0.48, "spin_orbit_coupling_included": true, "bare_ionisation_energy_eV": 4.0, "bare_electron_affinity_eV": 3.06}, "film": {"formula": "Rh", "space_group": "Fm-3m", "lattice_lengths_A": [3.795, 3.795, 3.795], "face": "(100)", "cells_in_the_ending": 1, "outer_planes_before_relaxing": "Rh, Rh at 1.9 Å", "note": "The lattice lengths are the unstrained crystal's, and the bare levels the strained film's.", "bare_work_function_eV": 5.18}, "fit": "8 cells of Rh(100) on 5 of TmN(100), with [010] along [01-3], in 57.0 Å² and 156 atoms; the film is strained by −0.5% and −0.5% in the plane and +0.5% along its normal", "values": {"electron_barrier_eV": 0.22, "hole_barrier_eV": 0.72, "work_of_separation_J_per_m2": 2.36, "shortest_distance_across_A": 2.19, "interface_dipole_eV": 1.9}, "standard_errors": {}, "definitions": {"electron_barrier_eV": "The substrate's conduction edge less the Fermi level.", "hole_barrier_eV": "The Fermi level less the substrate's valence edge.", "work_of_separation_J_per_m2": "The energy to part the interface into two relaxed slabs, with the film still strained.", "shortest_distance_across_A": "The shortest distance between an atom of the substrate and one of the film.", "interface_dipole_eV": "How far joining raises the film's levels against the substrate's, from where a common vacuum level puts them."}, "search": ["the learned potential PET-MAD, with D3's dispersion, relaxed 32 placings, and has a work of separation of 2.42 J/m² for this one", "TmN ends, before relaxing and in one cell of its face, in TmN, TmN at 2.4 Å", "the potential has no spin, and was given Y in place of Tm"], "other_endings": [], "bonding": "shortest distance across 2.19 Å (Rh–N, the film's atom first); contacts within 1.17 times their covalent radii and 0.7 Å of both atoms' shortest: Rh–N 7.0 per nm² at 2.19 Å, Rh–Tm 7.0 per nm² at 2.72 Å", "structure": {"cell_A": [[3.377, 6.755, 0.0], [-6.755, 3.377, 0.0], [0.0, 0.0, 50.4]], "symbols": "Tm N Tm N Tm N Tm N Tm N Tm N Tm N Tm N Tm N Tm N Tm N Tm N Tm N Tm N Tm N Tm N Tm N Tm N Tm N Tm N Tm N Tm N Tm N Tm N Tm N Tm N Tm N Tm N Tm N Tm N Tm N Tm N Tm N Tm N Tm N Tm N Tm N Tm N Tm N Tm N Tm N Tm N Tm N Tm N Tm N Tm N Tm N Tm N Tm N Tm N Rh Rh Rh Rh Rh Rh Rh Rh Rh Rh Rh Rh Rh Rh Rh Rh Rh Rh Rh Rh Rh Rh Rh Rh Rh Rh Rh Rh Rh Rh Rh Rh Rh Rh Rh Rh Rh Rh Rh Rh Rh Rh Rh Rh Rh Rh Rh Rh Rh Rh Rh Rh Rh Rh Rh Rh", "substrate_atoms": 100, "positions_from_the_learned_potential_A": [[-1.69, 5.06, 7.43], [-3.38, 3.38, 7.48], [-3.38, 3.38, 9.85], [-1.69, 5.07, 9.83], [-1.69, 5.07, 12.34], [-3.38, 3.38, 12.34], [-3.38, 3.38, 14.73], [-1.69, 5.07, 14.73], [-1.69, 5.07, 17.12], [-3.38, 3.38, 17.12], [-3.38, 3.38, 19.5], [-1.69, 5.07, 19.5], [-1.69, 5.07, 21.89], [-3.38, 3.38, 21.89], [-3.38, 3.38, 24.28], [-1.69, 5.07, 24.28], [-1.69, 5.07, 26.74], [-3.39, 3.37, 26.75], [-3.37, 3.41, 29.23], [-1.69, 5.06, 28.99], [-1.69, 8.44, 7.43], [-3.38, 6.75, 7.48], [-3.38, 6.75, 9.85], [-1.69, 8.44, 9.83], [-1.69, 8.44, 12.34], [-3.38, 6.76, 12.34], [-3.38, 6.76, 14.73], [-1.69, 8.44, 14.73], [-1.69, 8.44, 17.12], [-3.38, 6.76, 17.12], [-3.38, 6.76, 19.5], [-1.69, 8.44, 19.5], [-1.69, 8.44, 21.89], [-3.38, 6.76, 21.89], [-3.38, 6.76, 24.28], [-1.69, 8.44, 24.28], [-1.68, 8.45, 26.78], [-3.38, 6.77, 26.75], [-3.34, 6.75, 29.23], [-1.67, 8.49, 29.17], [-5.07, 5.06, 7.43], [3.37, 6.75, 7.48], [-6.75, 3.38, 9.85], [-5.07, 5.07, 9.83], [-5.07, 5.07, 12.34], [0.0, 0.0, 12.34], [0.0, 0.0, 14.73], [-5.07, 5.07, 14.73], [-5.07, 5.07, 17.12], [0.0, 0.0, 17.12], [0.0, 0.0, 19.5], [-5.07, 5.07, 19.5], [-5.07, 5.07, 21.89], [0.0, 0.0, 21.89], [0.0, 0.0, 24.28], [-5.07, 5.07, 24.28], [-5.07, 5.07, 26.77], [-0.0, 0.0, 26.73], [-3.38, 10.13, 29.15], [-5.11, 5.08, 29.17], [1.69, 5.06, 7.43], [-0.0, 3.38, 7.48], [0.0, 3.38, 9.85], [1.69, 5.07, 9.83], [1.69, 5.07, 12.34], [0.0, 3.38, 12.34], [0.0, 3.38, 14.73], [1.69, 5.07, 14.73], [1.69, 5.07, 17.12], [0.0, 3.38, 17.12], [0.0, 3.38, 19.5], [1.69, 5.07, 19.5], [1.69, 5.07, 21.89], [0.0, 3.38, 21.89], [0.0, 3.38, 24.28], [1.69, 5.07, 24.28], [1.69, 5.05, 26.78], [0.0, 3.37, 26.75], [-0.03, 3.38, 29.23], [1.73, 5.05, 29.17], [-1.69, 1.69, 7.43], [-0.0, 6.75, 7.48], [0.0, 6.75, 9.85], [-1.69, 1.69, 9.83], [-1.69, 1.69, 12.34], [0.0, 6.76, 12.34], [0.0, 6.76, 14.73], [-1.69, 1.69, 14.73], [-1.69, 1.69, 17.12], [0.0, 6.76, 17.12], [0.0, 6.76, 19.5], [-1.69, 1.69, 19.5], [-1.69, 1.69, 21.89], [0.0, 6.76, 21.89], [0.0, 6.76, 24.28], [-1.69, 1.69, 24.28], [-1.7, 1.69, 26.78], [0.01, 6.76, 26.75], [-0.0, 6.72, 29.23], [-1.71, 1.64, 29.17], [1.69, 7.59, 42.97], [-0.0, 8.44, 41.15], [-1.69, 9.28, 39.25], [-0.01, 8.44, 37.35], [-5.08, 2.55, 35.45], [-0.0, 8.44, 33.54], [-1.82, 8.91, 31.31], [-0.0, 4.22, 42.97], [-1.69, 5.06, 41.15], [-3.38, 5.91, 39.25], [-1.7, 5.06, 37.35], [-3.4, 5.91, 35.46], [-1.69, 5.06, 33.67], [-3.29, 5.98, 31.87], [-4.22, 8.44, 42.97], [0.84, 5.9, 41.15], [-0.85, 6.75, 39.25], [0.84, 5.91, 37.35], [-0.85, 6.77, 35.46], [0.92, 5.91, 33.57], [-0.77, 6.67, 31.87], [-1.69, 9.28, 42.97], [3.37, 6.75, 41.15], [1.68, 7.59, 39.25], [3.37, 6.75, 37.35], [1.69, 7.57, 35.45], [3.37, 6.75, 33.16], [-1.56, 1.23, 31.3], [-5.91, 5.06, 42.97], [-0.85, 2.53, 41.15], [-2.54, 3.37, 39.25], [-0.85, 2.53, 37.35], [-2.54, 3.36, 35.46], [-0.84, 2.45, 33.57], [-2.61, 3.46, 31.87], [-3.38, 5.9, 42.97], [1.68, 3.37, 41.15], [-0.01, 4.22, 39.25], [1.68, 3.37, 37.35], [0.01, 4.21, 35.46], [1.69, 3.37, 33.54], [-0.09, 4.14, 31.87], [-0.85, 6.75, 42.97], [-2.54, 7.59, 41.15], [2.53, 5.06, 39.25], [-2.54, 7.59, 37.35], [-4.2, 8.45, 35.44], [-2.54, 7.68, 33.57], [2.15, 5.19, 31.31], [-2.53, 3.37, 42.97], [-4.23, 4.22, 41.15], [0.84, 1.68, 39.25], [-4.23, 4.22, 37.35], [0.82, 1.68, 35.45], [-4.31, 4.21, 33.57], [-5.53, 4.94, 31.31]], "relaxed_positions_A": [[-1.69, 5.06, 7.43], [-3.38, 3.38, 7.48], [-3.38, 3.38, 9.85], [-1.69, 5.07, 9.83], [-1.69, 5.07, 12.34], [-3.38, 3.38, 12.34], [-3.38, 3.38, 14.73], [-1.69, 5.07, 14.73], [-1.69, 5.07, 17.12], [-3.38, 3.38, 17.12], [-3.38, 3.38, 19.5], [-1.69, 5.07, 19.5], [-1.69, 5.07, 21.89], [-3.38, 3.38, 21.89], [-3.38, 3.38, 24.28], [-1.69, 5.07, 24.28], [-1.69, 5.07, 26.64], [-3.38, 3.38, 26.67], [-3.39, 3.42, 29.04], [-1.69, 5.07, 28.89], [-1.69, 8.44, 7.43], [-3.38, 6.75, 7.48], [-3.38, 6.75, 9.85], [-1.69, 8.44, 9.83], [-1.69, 8.44, 12.34], [-3.38, 6.76, 12.34], [-3.38, 6.76, 14.73], [-1.69, 8.44, 14.73], [-1.69, 8.44, 17.12], [-3.38, 6.76, 17.12], [-3.38, 6.76, 19.5], [-1.69, 8.44, 19.5], [-1.69, 8.44, 21.89], [-3.38, 6.76, 21.89], [-3.38, 6.76, 24.28], [-1.69, 8.44, 24.28], [-1.68, 8.45, 26.67], [-3.38, 6.76, 26.67], [-3.34, 6.76, 29.04], [-1.67, 8.5, 29.0], [-5.07, 5.06, 7.43], [3.37, 6.75, 7.48], [-6.75, 3.38, 9.85], [-5.07, 5.07, 9.83], [-5.07, 5.07, 12.34], [0.0, 0.0, 12.34], [0.0, 0.0, 14.73], [-5.07, 5.07, 14.73], [-5.07, 5.07, 17.12], [0.0, 0.0, 17.12], [0.0, 0.0, 19.5], [-5.07, 5.07, 19.5], [-5.07, 5.07, 21.89], [0.0, 0.0, 21.89], [0.0, 0.0, 24.28], [-5.07, 5.07, 24.28], [-5.07, 5.08, 26.67], [-0.0, -0.0, 26.65], [-3.38, 10.13, 28.98], [-5.12, 5.08, 29.0], [1.69, 5.06, 7.43], [-0.0, 3.38, 7.48], [0.0, 3.38, 9.85], [1.69, 5.07, 9.83], [1.69, 5.07, 12.34], [0.0, 3.38, 12.34], [0.0, 3.38, 14.73], [1.69, 5.07, 14.73], [1.69, 5.07, 17.12], [0.0, 3.38, 17.12], [0.0, 3.38, 19.5], [1.69, 5.07, 19.5], [1.69, 5.07, 21.89], [0.0, 3.38, 21.89], [0.0, 3.38, 24.28], [1.69, 5.07, 24.28], [1.69, 5.06, 26.67], [0.0, 3.37, 26.67], [-0.04, 3.37, 29.04], [1.74, 5.05, 29.0], [-1.69, 1.69, 7.43], [-0.0, 6.75, 7.48], [0.0, 6.75, 9.85], [-1.69, 1.69, 9.83], [-1.69, 1.69, 12.34], [0.0, 6.76, 12.34], [0.0, 6.76, 14.73], [-1.69, 1.69, 14.73], [-1.69, 1.69, 17.12], [0.0, 6.76, 17.12], [0.0, 6.76, 19.5], [-1.69, 1.69, 19.5], [-1.69, 1.69, 21.89], [0.0, 6.76, 21.89], [0.0, 6.76, 24.28], [-1.69, 1.69, 24.28], [-1.7, 1.68, 26.67], [0.0, 6.76, 26.67], [0.01, 6.72, 29.04], [-1.71, 1.63, 29.0], [1.69, 7.6, 42.75], [-0.0, 8.44, 40.93], [-1.69, 9.29, 39.03], [-0.0, 8.44, 37.13], [-5.08, 2.55, 35.23], [-0.0, 8.44, 33.35], [-1.77, 8.99, 31.13], [0.0, 4.22, 42.75], [-1.69, 5.06, 40.93], [-3.38, 5.91, 39.03], [-1.69, 5.06, 37.13], [-3.39, 5.91, 35.24], [-1.69, 5.06, 33.42], [-3.33, 5.96, 31.63], [-4.22, 8.44, 42.75], [0.84, 5.91, 40.93], [-0.85, 6.75, 39.03], [0.84, 5.91, 37.13], [-0.84, 6.77, 35.24], [0.91, 5.92, 33.35], [-0.79, 6.7, 31.63], [-1.69, 9.28, 42.75], [3.38, 6.75, 40.93], [1.69, 7.6, 39.03], [3.38, 6.75, 37.13], [1.7, 7.58, 35.23], [3.37, 6.75, 33.06], [-1.61, 1.14, 31.12], [-5.91, 5.06, 42.75], [-0.85, 2.53, 40.93], [-2.54, 3.38, 39.03], [-0.85, 2.53, 37.13], [-2.54, 3.36, 35.24], [-0.83, 2.47, 33.35], [-2.59, 3.43, 31.64], [-3.37, 5.91, 42.75], [1.69, 3.37, 40.93], [-0.0, 4.22, 39.03], [1.69, 3.37, 37.13], [0.01, 4.21, 35.24], [1.69, 3.37, 33.35], [-0.05, 4.17, 31.63], [-0.84, 6.75, 42.75], [-2.53, 7.6, 40.93], [2.53, 5.06, 39.03], [-2.54, 7.6, 37.13], [-4.21, 8.45, 35.23], [-2.55, 7.66, 33.35], [2.23, 5.15, 31.13], [-2.53, 3.37, 42.75], [-4.22, 4.22, 40.93], [0.84, 1.69, 39.03], [-4.22, 4.22, 37.13], [0.83, 1.68, 35.23], [-4.29, 4.21, 33.35], [-5.62, 4.98, 31.13]], "largest_force_eV_per_A": 0.074}, "run_times": ["structure search with the learned potential PET-MAD and D3 (156 atoms): 181 s on 16 vCPUs (Intel Xeon).", "r²SCAN+rVV10 potentials and edges of a bulk crystal in our DFT code (2 atoms): 4 s on 16 vCPUs (AMD EPYC).", "HSE06 band edges of a bulk crystal in our DFT code (2 atoms): 7 s on 16 vCPUs (AMD EPYC).", "r²SCAN+rVV10 relaxation of a slab in our DFT code, 3 runs (56 to 156 atoms): 41 to 440 s each on 16 vCPUs (AMD EPYC, Intel Xeon).", "r²SCAN+rVV10 single point of a slab in our DFT code, 3 runs (56 to 156 atoms): 59 to 850 s each on 16 vCPUs (AMD EPYC, Intel Xeon)."]}